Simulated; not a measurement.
{"material": "Im-3m Nb(111) on P-1 Fe₃Al₂Si₃(001)", "family": "metals on semiconductors and insulators", "design": {"substrate": "Fe3Al2Si3", "film": "Nb", "fit": 1}, "method": "One abrupt interface between two stoichiometric slabs in vacuum, at 0 K, with the film strained to the substrate. Indices are on the axes of each space group's standard setting. Each crystal was relaxed beforehand in r²SCAN+rVV10 in VASP. The learned potential PET-MAD ranked its faces and endings, and with D3 chose the arrangement, and but for magnetic metals and some other magnets set the film's thinning and inner displacements and each slab's far face, which DFT holds as they are. r²SCAN+rVV10 in our DFT code (PAW, 480 eV, dipole correction) relaxed up to 6 Å on each side of the interface, and the same atoms of each slab alone, for up to three pairs of endings. The values are those of the pair with the highest work of separation less the cost of its two cuts, which is the potential's less what the bare slabs gain in DFT. Band edges are those of the unstrained bulk crystals in HSE06, plus any spin–orbit shift from r²SCAN in VASP, lined up by the atoms' potentials in each slab's middle, and followed to the interface along any field there.", "check_against_measurements": {"summary": "The barriers were compared with published measurements on 249 pairs, whatever face was measured and with a pair's two barriers related by its measured gap, and were 0.45 eV off for electrons and 0.53 for holes (root mean square), with the largest misses on wide gaps. Their differences between two substrates under one metal beat predicting none, though for electrons only narrowly without the gaps of over 5 eV, but those between two metals on one substrate didn't: they were 0.44 eV off against 0.38, though 70% of those measured at 0.2 eV or more had the right sign. The works were compared with those of 62 pairs, mostly from liquid drops on ceramics or glass and then raised by 28% (the median by which the solid metals' calculated surface energies exceed their liquids' measured surface tensions), and were 0.76 J/m² too high on average, most of all on nitrides, SiC and diamond, and their differences were worse than predicting none (1.04 against 0.54 J/m²). The dipole is unchecked. Where two metals' barriers were calculated to differ by 0.65 eV or more, the measured difference was typically a third of that, so a ranking of metals is the calculation's, and may not hold in real contacts. The 25 electron barriers that were calculated at 0.6 eV or less, with 1.5 eV or more for holes, were 0.5 eV too low on average. About a fifth of the library was added after this comparison: most of its magnets, ordered alloys and semimetals, every crystal of over 24 atoms, and those with Pr, Nd or a noble gas. Eleven electron barriers with those metals, seven of them Cr's, were then 0.77 eV off, or 0.43 without Cr on BN, which was 2.2 eV too low. Three more were stopped unfinished.", "properties": {"electron barrier": {"bar": "missed, with an error in a change of substrate of 0.63 eV, against a bar of 0.40 and 1.31 for predicting no change", "least_change_taken_as_resolved": "0.65 eV"}, "hole barrier": {"bar": "missed, with an error in a change of substrate of 0.80 eV, against a bar of 0.40 and 1.71 for predicting no change", "least_change_taken_as_resolved": "0.8 eV"}}, "failed": {"a barrier's change between two metals on one substrate": "an error of 0.44 eV, against a bar of 0.40 and 0.38 for predicting no change", "work of separation": "an error in a change of 1.04 J/m², against a bar of 0.45 and 0.54 for predicting no change"}}, "known_limit": "Against measurements of liquid metals on crystals with a gap, this method's works of separation did worse than predicting no change. They are those of ideal, clean faces, and can be many times the measured ones, above all on diamond, SiC and nitrides.", "warnings": ["Nothing tests how far the two crystals would react in time, or whether this interface could be grown. Other faces, endings or oxygen contents can give very different values."], "caution": "Some of these results are doubtful; see the notes after them.", "substrate": {"formula": "Fe3Al2Si3", "space_group": "P-1", "lattice_lengths_A": [4.556, 6.258, 7.379], "face": "(001)", "cells_in_the_ending": 1, "outer_planes_before_relaxing": "Al, Fe at 0.7 Å, Si at 1.1 Å, FeAl at 2.1 Å", "on_the_relaxed_bare_face": "each element's outermost atom lies at a depth of 0.0 Å for Al, 0.5 Å for Fe and 0.9 Å for Si", "hse06_gap_eV": 1.0, "r2scan_rvv10_gap_without_spin_orbit_coupling_eV": 0.41, "spin_orbit_coupling_included": false, "bare_ionisation_energy_eV": 4.72, "bare_electron_affinity_eV": 3.71}, "film": {"formula": "Nb", "space_group": "Im-3m", "lattice_lengths_A": [3.294, 3.294, 3.294], "face": "(111)", "cells_in_the_ending": 1, "outer_planes_before_relaxing": "Nb, Nb at 1.0 Å, Nb at 1.9 Å, Nb at 2.9 Å", "note": "The lattice lengths are the unstrained crystal's, and the bare levels the strained film's.", "bare_work_function_eV": 3.9}, "fit": "3 cells of Nb(111) on 2 of Fe₃Al₂Si₃(001), with [10-1] along [100], in 56.0 Å² and 167 atoms; the film is strained by +1.6% and −2.2% in the plane and +0.7% along its normal", "values": {"electron_barrier_eV": 0.83, "hole_barrier_eV": 0.17, "work_of_separation_J_per_m2": 4.71, "shortest_distance_across_A": 2.45, "interface_dipole_eV": -0.64}, "standard_errors": {"electron_barrier_eV": 0.2, "hole_barrier_eV": 0.2, "interface_dipole_eV": 0.2}, "definitions": {"electron_barrier_eV": "The substrate's conduction edge less the Fermi level.", "hole_barrier_eV": "The Fermi level less the substrate's valence edge.", "work_of_separation_J_per_m2": "The energy to part the interface into two relaxed slabs, with the film still strained.", "shortest_distance_across_A": "The shortest distance between an atom of the substrate and one of the film.", "interface_dipole_eV": "How far joining raises the film's levels against the substrate's, from where a common vacuum level puts them.", "standard_errors": "Rough allowances for tied endings, a field in a slab, charge in r²SCAN's bands or a semimetal's gap on the k-mesh. They aren't statistical, and leave out the method's own error."}, "search": ["the learned potential PET-MAD, with D3's dispersion, relaxed 32 placings, and has a work of separation of 5.15 J/m² for this one", "Fe₃Al₂Si₃ ends, before relaxing and in one cell of its face, in Al, Fe at 0.7 Å, Si at 1.1 Å, FeAl at 2.1 Å"], "other_endings": [], "bonding": "shortest distance across 2.45 Å (Nb–Fe, the film's atom first); contacts within 1.17 times their covalent radii and 0.7 Å of both atoms' shortest: Nb–Fe 16.1 per nm² at 2.45–3.10 Å, Nb–Al 21.4 per nm² at 2.64–3.28 Å, Nb–Si 12.5 per nm² at 2.67–3.03 Å", "structure": {"cell_A": [[4.556, 0.0, 0.0], [2.244, 12.3, 0.0], [0.0, 0.0, 53.76]], "symbols": "Al Fe Si Fe Al Si Fe Si Si Fe Si Al Fe Si Fe Al Al Fe Si Fe Al Si Fe Si Si Fe Si Al Fe Si Fe Al Al Fe Si Fe Al Si Fe Si Si Fe Si Al Fe Si Fe Al Al Fe Si Fe Al Si Fe Si Si Fe Si Al Fe Si Fe Al Al Fe Si Fe Al Si Fe Si Si Fe Si Al Fe Si Fe Al Al Fe Si Fe Al Si Fe Si Si Fe Si Al Fe Si Fe Al Al Fe Si Fe Al Si Fe Si Si Fe Si Al Fe Si Fe Al Al Fe Si Fe Al Si Fe Si Si Fe Si Al Fe Si Fe Al Nb Nb Nb Nb Nb Nb Nb Nb Nb Nb Nb Nb Nb Nb Nb Nb Nb Nb Nb Nb Nb Nb Nb Nb Nb Nb Nb Nb Nb Nb Nb Nb Nb Nb Nb Nb Nb Nb Nb", "substrate_atoms": 128, "positions_from_the_learned_potential_A": [[0.6, 2.81, 7.37], [2.88, 2.78, 7.86], [3.91, 4.8, 8.19], [1.71, 4.82, 8.93], [3.79, 1.0, 9.06], [1.63, 2.63, 9.73], [3.88, 3.54, 10.21], [5.03, 5.76, 10.47], [2.76, 5.31, 10.97], [0.54, 1.34, 11.33], [2.85, 2.23, 11.81], [5.06, 3.81, 12.28], [2.71, 0.07, 12.56], [0.49, 0.28, 13.37], [1.7, 2.21, 13.75], [2.57, 4.41, 13.8], [3.98, 2.45, 14.47], [4.86, 4.66, 14.52], [2.66, 0.44, 14.9], [0.44, 0.64, 15.72], [1.51, 3.07, 15.99], [3.73, 4.64, 16.5], [1.46, 5.51, 16.95], [3.78, 1.52, 17.32], [1.5, 1.13, 17.75], [2.66, 3.28, 18.12], [4.96, 4.16, 18.57], [2.62, 5.73, 19.08], [4.84, 2.01, 19.35], [2.62, 2.21, 20.17], [3.83, 4.14, 20.55], [1.3, 0.19, 20.6], [1.55, 4.38, 21.27], [3.58, 0.44, 21.32], [4.79, 2.37, 21.7], [2.57, 2.57, 22.51], [3.64, 5.0, 22.78], [2.45, 0.42, 23.3], [4.74, 1.29, 23.75], [1.35, 3.45, 24.11], [3.63, 3.06, 24.55], [4.79, 5.21, 24.92], [2.53, 6.09, 25.37], [1.34, 1.51, 25.88], [2.41, 3.94, 26.15], [4.75, 4.14, 26.96], [1.4, 6.07, 27.34], [3.42, 2.12, 27.4], [0.28, 0.16, 28.07], [1.15, 2.37, 28.12], [2.36, 4.3, 28.5], [4.69, 4.5, 29.32], [2.36, 0.79, 29.59], [4.57, 2.36, 30.11], [2.3, 3.24, 30.55], [3.46, 5.37, 30.91], [1.19, 5.0, 31.37], [3.52, 1.04, 31.73], [1.28, 1.96, 32.21], [3.4, 3.51, 32.84], [4.5, 5.94, 32.94], [2.3, 6.18, 33.87], [4.52, 1.76, 34.11], [1.09, 3.98, 34.07], [4.0, 8.96, 7.37], [1.72, 8.93, 7.86], [2.75, 10.94, 8.19], [5.11, 10.97, 8.93], [2.64, 7.15, 9.06], [5.03, 8.78, 9.73], [2.73, 9.69, 10.21], [3.88, 11.91, 10.47], [6.16, 11.46, 10.97], [3.94, 7.49, 11.33], [1.7, 8.38, 11.81], [3.9, 9.96, 12.28], [1.55, 6.22, 12.56], [3.89, 6.43, 13.37], [5.1, 8.36, 13.75], [5.97, 10.56, 13.8], [2.83, 8.6, 14.47], [3.7, 10.81, 14.52], [1.51, 6.59, 14.9], [3.84, 6.79, 15.72], [4.91, 9.22, 15.99], [2.57, 10.79, 16.5], [4.86, 11.66, 16.95], [2.62, 7.67, 17.32], [4.9, 7.28, 17.75], [6.06, 9.43, 18.12], [3.8, 10.31, 18.57], [6.02, 11.88, 19.08], [3.68, 8.16, 19.35], [6.02, 8.36, 20.17], [2.67, 10.29, 20.55], [4.7, 6.34, 20.6], [4.95, 10.53, 21.27], [2.42, 6.59, 21.32], [3.63, 8.52, 21.7], [5.97, 8.72, 22.51], [2.48, 11.15, 22.78], [1.3, 6.57, 23.3], [3.59, 7.44, 23.75], [4.75, 9.6, 24.11], [2.47, 9.21, 24.55], [3.63, 11.36, 24.92], [5.93, 12.24, 25.37], [4.74, 7.66, 25.88], [5.81, 10.09, 26.15], [3.59, 10.29, 26.96], [4.8, 12.22, 27.34], [2.27, 8.27, 27.4], [3.68, 6.31, 28.07], [4.55, 8.52, 28.12], [5.76, 10.45, 28.5], [3.54, 10.66, 29.31], [5.76, 6.92, 29.58], [3.41, 8.47, 30.06], [5.71, 9.38, 30.5], [2.35, 11.67, 30.83], [4.64, 11.14, 31.36], [2.37, 7.17, 31.68], [4.69, 8.09, 32.15], [2.51, 9.69, 32.45], [3.35, 12.06, 32.9], [5.65, 11.92, 33.71], [3.35, 8.16, 34.03], [5.48, 8.93, 34.54], [2.45, 1.81, 46.39], [0.18, 0.45, 45.69], [4.71, 11.4, 44.87], [2.45, 1.84, 43.8], [0.18, 0.47, 42.88], [4.71, 11.42, 41.92], [2.46, 1.87, 40.97], [0.2, 0.53, 40.02], [4.78, 11.49, 39.08], [2.38, 1.92, 38.04], [0.27, 0.57, 37.07], [5.06, 11.5, 36.27], [2.25, 1.67, 34.96], [2.43, 10.01, 46.39], [4.71, 8.65, 45.69], [2.44, 7.3, 44.87], [2.43, 10.04, 43.8], [4.71, 8.67, 42.88], [2.44, 7.32, 41.92], [2.43, 10.07, 40.97], [4.73, 8.74, 40.04], [2.44, 7.38, 39.1], [2.56, 10.15, 38.08], [4.76, 8.8, 37.15], [2.46, 7.52, 36.32], [3.04, 10.56, 34.98], [4.72, 5.91, 46.39], [2.45, 4.55, 45.69], [4.73, 3.2, 44.87], [4.72, 5.94, 43.8], [2.45, 4.57, 42.88], [4.73, 3.22, 41.92], [4.72, 5.97, 40.97], [2.41, 4.61, 39.98], [4.66, 3.25, 39.05], [4.68, 5.99, 38.12], [2.29, 4.64, 36.92], [4.48, 3.16, 36.28], [4.62, 6.11, 35.47]], "relaxed_positions_A": [[0.6, 2.81, 7.37], [2.88, 2.78, 7.86], [3.91, 4.8, 8.19], [1.71, 4.82, 8.93], [3.79, 1.0, 9.06], [1.63, 2.63, 9.73], [3.88, 3.54, 10.21], [5.03, 5.76, 10.47], [2.76, 5.31, 10.97], [0.54, 1.34, 11.33], [2.85, 2.23, 11.81], [5.06, 3.81, 12.28], [2.71, 0.07, 12.56], [0.49, 0.28, 13.37], [1.7, 2.21, 13.75], [2.57, 4.41, 13.8], [3.98, 2.45, 14.47], [4.86, 4.66, 14.52], [2.66, 0.44, 14.9], [0.44, 0.64, 15.72], [1.51, 3.07, 15.99], [3.73, 4.64, 16.5], [1.46, 5.51, 16.95], [3.78, 1.52, 17.32], [1.5, 1.13, 17.75], [2.66, 3.28, 18.12], [4.96, 4.16, 18.57], [2.62, 5.73, 19.08], [4.84, 2.01, 19.35], [2.62, 2.21, 20.17], [3.83, 4.14, 20.55], [1.3, 0.19, 20.6], [1.55, 4.38, 21.27], [3.58, 0.44, 21.32], [4.79, 2.37, 21.7], [2.57, 2.57, 22.51], [3.64, 5.0, 22.78], [2.45, 0.42, 23.3], [4.74, 1.29, 23.75], [1.35, 3.45, 24.11], [3.63, 3.06, 24.55], [4.79, 5.21, 24.92], [2.53, 6.09, 25.37], [1.34, 1.51, 25.88], [2.41, 3.94, 26.15], [4.75, 4.14, 26.96], [1.4, 6.07, 27.34], [3.42, 2.12, 27.4], [0.28, 0.16, 28.07], [1.15, 2.37, 28.12], [2.36, 4.3, 28.5], [4.7, 4.5, 29.31], [2.37, 0.79, 29.59], [4.59, 2.37, 30.13], [2.31, 3.23, 30.55], [3.47, 5.34, 30.92], [1.2, 5.0, 31.35], [3.52, 1.01, 31.74], [1.29, 1.89, 32.21], [3.4, 3.48, 32.85], [4.5, 5.89, 32.95], [2.25, 6.16, 33.84], [4.53, 1.76, 34.12], [1.11, 3.95, 34.07], [4.0, 8.96, 7.37], [1.72, 8.93, 7.86], [2.75, 10.94, 8.19], [5.11, 10.97, 8.93], [2.64, 7.15, 9.06], [5.03, 8.78, 9.73], [2.73, 9.69, 10.21], [3.88, 11.91, 10.47], [6.16, 11.46, 10.97], [3.94, 7.49, 11.33], [1.7, 8.38, 11.81], [3.9, 9.96, 12.28], [1.55, 6.22, 12.56], [3.89, 6.43, 13.37], [5.1, 8.36, 13.75], [5.97, 10.56, 13.8], [2.83, 8.6, 14.47], [3.7, 10.81, 14.52], [1.51, 6.59, 14.9], [3.84, 6.79, 15.72], [4.91, 9.22, 15.99], [2.57, 10.79, 16.5], [4.86, 11.66, 16.95], [2.62, 7.67, 17.32], [4.9, 7.28, 17.75], [6.06, 9.43, 18.12], [3.8, 10.31, 18.57], [6.02, 11.88, 19.08], [3.68, 8.16, 19.35], [6.02, 8.36, 20.17], [2.67, 10.29, 20.55], [4.7, 6.34, 20.6], [4.95, 10.53, 21.27], [2.42, 6.59, 21.32], [3.63, 8.52, 21.7], [5.97, 8.72, 22.51], [2.48, 11.15, 22.78], [1.3, 6.57, 23.3], [3.59, 7.44, 23.75], [4.75, 9.6, 24.11], [2.47, 9.21, 24.55], [3.63, 11.36, 24.92], [5.93, 12.24, 25.37], [4.74, 7.66, 25.88], [5.81, 10.09, 26.15], [3.59, 10.29, 26.96], [4.8, 12.22, 27.34], [2.27, 8.27, 27.4], [3.68, 6.31, 28.07], [4.55, 8.52, 28.12], [5.76, 10.45, 28.5], [3.55, 10.66, 29.31], [5.76, 6.92, 29.58], [3.43, 8.48, 30.07], [5.72, 9.38, 30.51], [2.35, 11.62, 30.87], [4.64, 11.15, 31.38], [2.39, 7.15, 31.69], [4.7, 8.04, 32.16], [2.52, 9.64, 32.47], [3.37, 12.01, 32.95], [5.65, 11.94, 33.75], [3.35, 8.1, 34.06], [5.46, 8.89, 34.55], [2.39, 1.81, 46.42], [0.12, 0.44, 45.71], [4.65, 11.39, 44.9], [2.4, 1.83, 43.83], [0.12, 0.47, 42.91], [4.65, 11.42, 41.94], [2.4, 1.87, 41.0], [0.14, 0.51, 40.04], [4.73, 11.46, 39.11], [2.35, 1.87, 38.1], [0.19, 0.57, 37.04], [5.0, 11.44, 36.31], [2.28, 1.67, 35.07], [2.37, 10.01, 46.42], [4.66, 8.64, 45.71], [2.39, 7.29, 44.9], [2.38, 10.03, 43.83], [4.66, 8.67, 42.91], [2.38, 7.32, 41.94], [2.38, 10.07, 41.0], [4.69, 8.72, 40.07], [2.42, 7.35, 39.17], [2.5, 10.12, 38.1], [4.69, 8.72, 37.16], [2.37, 7.41, 36.35], [3.0, 10.51, 35.03], [4.66, 5.91, 46.42], [2.39, 4.54, 45.71], [4.67, 3.19, 44.9], [4.67, 5.93, 43.83], [2.39, 4.57, 42.91], [4.67, 3.22, 41.94], [4.67, 5.97, 41.0], [2.38, 4.58, 40.04], [4.63, 3.22, 39.11], [4.65, 5.93, 38.17], [2.29, 4.56, 37.07], [4.51, 3.17, 36.31], [4.58, 6.04, 35.5]], "largest_force_eV_per_A": 0.034}, "notes_on_the_results": {"warnings": ["Alone, the slab of Fe₃Al₂Si₃ has states deep in its gap, as a face that isn't fully reconstructed does. Its bare levels, the dipole and the work may therefore be far from a real surface's, and so may the line-up where the crystals hardly bond.", "The Fermi level has reached r²SCAN's own valence band, whose carriers hold it back, so the barriers are less sure. The edges are read just behind the relaxed atoms.", "The joined cell has rearranged, moving an atom of Al in Fe₃Al₂Si₃ by 2.4 Å, and another search could end elsewhere."]}, "run_times": ["structure search with the learned potential PET-MAD and D3 (167 atoms): 402 s on 16 vCPUs (AMD EPYC).", "r²SCAN+rVV10 potentials and edges of a bulk crystal in our DFT code (16 atoms): 7 s on 16 vCPUs (AMD EPYC).", "HSE06 band edges of a bulk crystal in our DFT code (16 atoms): 9 s on 16 vCPUs (AMD EPYC).", "r²SCAN+rVV10 relaxation of a slab in our DFT code, 3 runs (39 to 167 atoms): 92 to 601 s each on 16 vCPUs (Intel Xeon).", "r²SCAN+rVV10 single point of a slab in our DFT code (167 atoms): 621 s on 60 vCPUs (Intel Xeon).", "r²SCAN+rVV10 single point of a slab in our DFT code, 2 runs (39 to 128 atoms): 140 to 739 s each on 16 vCPUs (Intel Xeon)."]}